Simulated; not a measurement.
{"formula": "Ba2Ni4Ga3Ge", "space_group": "P-4m2", "property": "plasma frequency and Fermi velocity", "method": {"name": "r²SCAN", "program": "The DFT code and BoltzTraP2 26.3.1", "known_error": "In our tests on 28 metals, its plasma frequencies missed the measured ones by 13% in the median and were mostly too high, most of all in the magnets Fe and FeSn, at 1.7 and 2.6 times the measured."}, "notes": ["BoltzTraP2 interpolated the bands from 654 irreducible k-points. The sums over the Fermi surface are at 300 K, without spin–orbit coupling. The plasma frequency is Drude's, unscreened. All electrons are taken to have one mean free path λ, which isn't calculated. Correlations that make electrons heavier are left out."], "structure": {"cell": {"a": 4.248, "c": 11.074}, "sites": [["Ba", "2g", 0, 0.5, 0.2495], ["Ni", "1a", 0, 0, 0], ["Ni", "1b", 0.5, 0.5, 0], ["Ni", "2g", 0, 0.5, 0.5995], ["Ga", "1c", 0.5, 0.5, 0.5], ["Ga", "2g", 0, 0.5, 0.9049], ["Ge", "1d", 0, 0, 0.5]], "relaxed_in": "r²SCAN", "starting_structure": "a guess, made by putting other elements into a known structure and scaling its cell"}, "values": {"plasma_frequency_eV": 4.13, "rms_fermi_velocity_1e5_m_per_s": 4.46, "resistivity_times_mean_free_path_1e-16_ohm_m2": 13.4, "lowest_plasma_frequency_eV": 2.4, "highest_plasma_frequency_eV": 4.77, "resistivity_times_mean_free_path_along_best_axis_1e-16_ohm_m2": 10.2, "resistivity_times_mean_free_path_along_worst_axis_1e-16_ohm_m2": 36.4}, "ground_state": {"method": "r²SCAN", "program": "dft", "energy_above_hull_meV_per_atom": 156, "magnetic_order": "none"}, "notes_on_the_results": {"notes": ["The plasma frequency is 4.77 eV in the ab plane and 2.40 along c, with a root mean square of 4.13. On their own k-mesh, these sums have 0.66 states per eV and atom at the Fermi level.", "The resistivity times λ is 10.2 × 10⁻¹⁶ Ω m² in the ab plane and 36.4 along c, with a harmonic mean of 13.4."]}, "run_times": {"this_property": ["r²SCAN single point with band energies (10 atoms, 256 k-points, bands at 50 k-points): 40 s on 4 vCPUs (AMD EPYC).", "r²SCAN single point with band energies, 6 runs (10 atoms, 256 k-points): from 14 s (bands at 105 k-points) to 39 s (bands at 320 k-points) on 16 vCPUs (AMD EPYC), summing to 2.9 min.", "BoltzTraP2, band interpolation and Boltzmann transport, 4 runs (10 atoms, 10 bands): from 7 s (50 irreducible k-points) to 11 s (654 irreducible k-points) on 4 vCPUs (AMD EPYC), summing to 32 s.", "Together these used 51 vCPU-minutes."]}}